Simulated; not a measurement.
{"material": "P6₃/m Nb₃S₄(10-10) on I4mm Pb₂ZrTiO₆(100) [perovskite (110)]", "family": "metals on semiconductors and insulators", "design": {"substrate": "Pb2ZrTiO6", "film": "Nb3S4", "fit": 1}, "method": "One abrupt interface between two stoichiometric slabs in vacuum, at 0 K, with the film strained to the substrate. Indices are on the axes of each space group's standard setting. Each crystal was relaxed beforehand in r²SCAN+rVV10 in VASP. The learned potential PET-MAD ranked its faces and endings, and with D3 chose the arrangement, and but for magnetic metals and some other magnets set the film's thinning and inner displacements and each slab's far face, which DFT holds as they are. r²SCAN+rVV10 in our DFT code (PAW, 480 eV, dipole correction) relaxed up to 6 Å on each side of the interface, and the same atoms of each slab alone, for up to three pairs of endings. The values are those of the pair with the highest work of separation less the cost of its two cuts, which is the potential's less what the bare slabs gain in DFT. That pair's bare substrate is then looked up in a table, made once beforehand, of the slabs that this library's calculations relaxed for the same cut of that face. The lowest in the same cell and on the same k-mesh is taken, unless one on another mesh, or in a smaller cell that tiles this one, is clearly lower. Any with more paired anions is passed over. The table's slab is run as it stands, in this cell and on this k-mesh, and here it's 0.26 J/m² lower than the search's own. So the work of separation, the substrate's bare levels and the dipole are that slab's. The bare film is the search's own, and may not be its lowest. The field that carries the joined cell's band edges to the interface is still fitted with the search's own slab. Band edges are those of the unstrained bulk crystals in HSE06, plus any spin–orbit shift, lined up by the atoms' potentials in each slab's middle, and followed to the interface along any field there. The spin–orbit shifts of Pb₂ZrTiO₆ are HSE06's own, on that build. They're how far the whole zone's edges move, against the mean potential, when the coupling is turned on.", "check_against_measurements": {"summary": "The barriers were compared with published measurements on 249 pairs, whatever face was measured and with a pair's two barriers related by its measured gap, and were 0.45 eV off for electrons and 0.53 for holes (root mean square), with the largest misses on wide gaps. Their differences between two substrates under one metal beat predicting none, though for electrons only narrowly without the gaps of over 5 eV, but those between two metals on one substrate didn't: they were 0.44 eV off against 0.38, though 70% of those measured at 0.2 eV or more had the right sign. The works were compared with those of 62 pairs, mostly from liquid drops on ceramics or glass and then raised by 28% (the median by which the solid metals' calculated surface energies exceed their liquids' measured surface tensions), and were 0.76 J/m² too high on average, most of all on nitrides, SiC and diamond, and their differences were worse than predicting none (1.04 against 0.54 J/m²). The dipole is unchecked. Where two metals' barriers were calculated to differ by 0.65 eV or more, the measured difference was typically a third of that, so a ranking of metals is the calculation's, and may not hold in real contacts. The 25 electron barriers that were calculated at 0.6 eV or less, with 1.5 eV or more for holes, were 0.5 eV too low on average. About a fifth of the library was added after this comparison: most of its magnets, ordered alloys and semimetals, every crystal of over 24 atoms, and those with Pr, Nd or a noble gas. Eleven electron barriers with those metals, seven of them Cr's, were then 0.77 eV off, or 0.43 without Cr on BN, which was 2.2 eV too low. Three more were stopped unfinished.", "properties": {"electron barrier": {"bar": "missed, with an error in a change of substrate of 0.63 eV, against a bar of 0.40 and 1.31 for predicting no change", "least_change_taken_as_resolved": "0.65 eV"}, "hole barrier": {"bar": "missed, with an error in a change of substrate of 0.80 eV, against a bar of 0.40 and 1.71 for predicting no change", "least_change_taken_as_resolved": "0.8 eV"}}, "failed": {"a barrier's change between two metals on one substrate": "an error of 0.44 eV, against a bar of 0.40 and 0.38 for predicting no change", "work of separation": "an error in a change of 1.04 J/m², against a bar of 0.45 and 0.54 for predicting no change"}}, "known_limit": "Against measurements of liquid metals on crystals with a gap, this method's works of separation did worse than predicting no change. They are those of ideal, clean faces, and can be many times the measured ones, above all on diamond, SiC and nitrides. Our DFT code often warns that a k-mesh, which is shifted off Γ, lacks the crystal's symmetry. For 107 bulk crystals with that warning, the HSE06 gaps were within 0.1 eV of VASP's. Its effect on the slabs is untested.", "warnings": ["Pb₂ZrTiO₆ is a small ordered cell, which stands for a crystal whose mixed atoms are usually disordered. Its gap and band edges may differ from a random one's by a few tenths of an eV.", "Nothing tests how far the two crystals would react in time, or whether this interface could be grown. Other faces, endings or oxygen contents can give very different values."], "caution": "Some of these results are doubtful; see the notes after them.", "substrate": {"formula": "Pb2ZrTiO6", "space_group": "I4mm", "lattice_lengths_A": [5.683, 5.683, 8.287], "face": "(100)", "cells_in_the_ending": 1, "outer_planes_before_relaxing": "O₂, Pb₂ZrTiO₂ at 1.5 Å, O₄ at 2.9 Å (the cut goes through a plane of O₄, and leaves it partly filled, with O₂)", "on_the_relaxed_bare_face": "each element's outermost atom lies at a depth of 0.0 Å for Pb, 0.2 Å for O, 1.7 Å for Zr and 2.1 Å for Ti", "hse06_gap_eV": 3.11, "r2scan_rvv10_gap_without_spin_orbit_coupling_eV": 2.58, "spin_orbit_coupling_included": true, "bare_ionisation_energy_eV": 6.41, "bare_electron_affinity_eV": 3.3}, "film": {"formula": "Nb3S4", "space_group": "P6_3/m", "lattice_lengths_A": [9.586, 9.586, 3.385], "face": "(10-10)", "cells_in_the_ending": 1, "outer_planes_before_relaxing": "Nb, S at 0.5 Å, S at 1.4 Å, Nb at 1.9 Å", "on_the_relaxed_bare_face": "each element's outermost atom lies at a depth of 0.0 Å for Nb and 0.2 Å for S", "note": "The lattice lengths are the unstrained crystal's, and the bare levels the strained film's.", "bare_work_function_eV": 3.6}, "fit": "3 cells of Nb₃S₄(10-10) on 2 of Pb₂ZrTiO₆(100), with [1-21-3] along [011], in 94.2 Å² and 224 atoms; the film is strained by −0.1% and −3.1% in the plane and +1.4% along its normal", "values": {"electron_barrier_eV": 0.52, "hole_barrier_eV": 2.59, "work_of_separation_J_per_m2": 1.23, "shortest_distance_across_A": 1.95, "interface_dipole_eV": -0.22}, "standard_errors": {}, "definitions": {"electron_barrier_eV": "The substrate's conduction edge less the Fermi level.", "hole_barrier_eV": "The Fermi level less the substrate's valence edge.", "work_of_separation_J_per_m2": "The energy to part the interface into two relaxed slabs, with the film still strained.", "shortest_distance_across_A": "The shortest distance between an atom of the substrate and one of the film.", "interface_dipole_eV": "How far joining raises the film's levels against the substrate's, from where a common vacuum level puts them."}, "search": ["the learned potential PET-MAD, with D3's dispersion, relaxed 64 placings of 2 pairs of endings, and has a work of separation of 1.62 J/m² for this one, against its own bare slabs", "Pb₂ZrTiO₆ ends, before relaxing and in one cell of its face, in O₂, Pb₂ZrTiO₂ at 1.5 Å, O₄ at 2.9 Å (the cut goes through a plane of O₄, and leaves it partly filled, with O₂)", "Nb₃S₄ ends, before relaxing and in one cell of its face, in Nb, S at 0.5 Å, S at 1.4 Å, Nb at 1.9 Å", "Pb₂ZrTiO₆'s indices are on its ordered cell's axes, and its (100) is the (110) face of its parent perovskite"], "other_endings": ["with Nb₃S₄ ending in S, S₂ at 0.4 Å, Nb at 0.7 Å, Nb₂ at 1.8 Å, the search's own cells rank 0.76 J/m² behind in the same DFT, and that pair was taken no further"], "bonding": "shortest distance across 1.95 Å (Nb–O, the film's atom first); contacts within 1.17 times their covalent radii and 0.7 Å of both atoms' shortest: Nb–O 4.2 per nm² at 1.95–2.19 Å, S–Pb 1.1 per nm² at 2.87 Å", "structure": {"cell_A": [[5.683, 8.287, 0.0], [-5.683, 8.287, 0.0], [0.0, 0.0, 50.4]], "symbols": "O O Pb Pb Zr Ti O O O O O O Pb Pb Zr Ti O O O O O O Pb Pb Zr Ti O O O O O O Pb Pb Zr Ti O O O O O O Pb Pb Zr Ti O O O O O O Pb Pb Zr Ti O O O O O O Pb Pb Zr Ti O O O O O O Pb Pb Zr Ti O O O O O O Pb Pb Zr Ti O O O O O O Pb Pb Zr Ti O O O O O O Pb Pb Zr Ti O O O O O O Pb Pb Zr Ti O O O O O O Pb Pb Zr Ti O O O O O O Pb Pb Zr Ti O O O O S S S Nb Nb Nb Nb S S S Nb S S Nb S S S Nb Nb Nb Nb S S S Nb S S Nb S S S Nb Nb Nb Nb S S S Nb S S Nb S S S Nb Nb Nb Nb S S S Nb S S Nb S S S Nb Nb Nb Nb S S S Nb S S Nb S S S Nb Nb Nb Nb S S S Nb S S Nb", "substrate_atoms": 140, "positions_from_the_learned_potential_A": [[1.81, 6.65, 7.19], [-1.33, 10.69, 7.15], [-2.9, 8.49, 8.15], [-2.56, 12.51, 7.88], [0.25, 14.78, 8.33], [-0.09, 10.62, 8.42], [-0.2, 4.53, 8.29], [0.29, 8.75, 8.39], [-1.11, 10.74, 9.91], [1.73, 2.71, 9.27], [1.28, 6.54, 9.97], [4.04, 6.8, 9.53], [-0.1, 12.59, 11.22], [0.16, 8.4, 11.17], [-2.87, 10.69, 11.02], [2.92, 6.5, 11.02], [-3.03, 8.72, 10.99], [3.03, 4.66, 11.09], [1.46, 6.78, 12.47], [4.22, 6.78, 12.47], [-1.38, 10.92, 12.55], [1.38, 2.64, 12.55], [-2.84, 8.36, 13.93], [2.84, 4.21, 13.93], [-0.0, 14.78, 13.93], [-0.0, 10.65, 13.93], [0.0, 4.54, 13.93], [-0.0, 8.82, 13.93], [-1.38, 10.92, 15.31], [1.38, 2.64, 15.31], [1.46, 6.78, 15.39], [4.22, 6.78, 15.39], [-0.0, 12.5, 16.77], [-0.0, 8.36, 16.77], [-2.84, 10.63, 16.77], [2.84, 6.51, 16.77], [-2.84, 8.68, 16.77], [2.84, 4.67, 16.77], [1.46, 6.78, 18.15], [4.22, 6.78, 18.15], [-1.38, 10.92, 18.24], [1.38, 2.64, 18.24], [-2.84, 8.36, 19.62], [2.84, 4.21, 19.62], [-0.0, 14.78, 19.62], [-0.0, 10.65, 19.62], [0.0, 4.54, 19.62], [-0.0, 8.82, 19.62], [-1.38, 10.92, 20.99], [1.38, 2.64, 20.99], [1.35, 6.82, 21.21], [4.11, 6.84, 21.01], [-0.0, 12.56, 22.18], [-0.22, 8.45, 22.31], [-2.84, 10.68, 22.54], [2.74, 6.49, 22.51], [-2.8, 8.72, 22.59], [2.64, 4.7, 22.38], [1.63, 6.83, 24.13], [4.42, 6.47, 23.55], [-1.51, 11.15, 24.03], [1.22, 2.63, 23.82], [-2.74, 8.92, 25.9], [2.07, 4.28, 25.91], [-0.07, 14.67, 25.04], [0.01, 2.04, 25.06], [-0.13, 4.91, 25.54], [-0.38, 9.01, 25.19], [0.79, 2.48, 26.57], [3.98, 6.7, 26.29], [-3.87, 6.65, 7.19], [-1.33, 2.4, 7.15], [2.78, 8.49, 8.15], [-2.56, 4.22, 7.88], [0.25, 6.49, 8.33], [-0.09, 2.33, 8.42], [-0.2, 12.82, 8.29], [0.29, 0.46, 8.39], [-1.11, 2.46, 9.91], [1.73, 11.0, 9.27], [-4.41, 6.54, 9.97], [-1.64, 6.8, 9.53], [-0.1, 4.3, 11.22], [-5.52, 8.4, 11.17], [2.81, 10.69, 11.02], [-2.76, 6.5, 11.02], [2.65, 8.72, 10.99], [-2.65, 4.66, 11.09], [-4.22, 6.78, 12.47], [-1.46, 6.78, 12.47], [-1.38, 2.64, 12.55], [1.38, 10.92, 12.55], [2.84, 8.36, 13.93], [-2.84, 4.21, 13.93], [-0.0, 6.49, 13.93], [-0.0, 2.36, 13.93], [0.0, 12.82, 13.93], [-0.0, 0.53, 13.93], [-1.38, 2.64, 15.31], [1.38, 10.92, 15.31], [-4.22, 6.78, 15.39], [-1.46, 6.78, 15.39], [-0.0, 4.21, 16.77], [-0.0, 0.07, 16.77], [2.84, 10.63, 16.77], [-2.84, 6.51, 16.77], [2.84, 8.68, 16.77], [-2.84, 4.67, 16.77], [-4.22, 6.78, 18.15], [-1.46, 6.78, 18.15], [-1.38, 2.64, 18.24], [1.38, 10.92, 18.24], [2.84, 8.36, 19.62], [-2.84, 4.21, 19.62], [-0.0, 6.49, 19.62], [-0.0, 2.36, 19.62], [0.0, 12.82, 19.62], [-0.0, 0.53, 19.62], [-1.38, 2.64, 20.99], [1.38, 10.92, 20.99], [-4.32, 6.75, 21.22], [-1.54, 6.85, 21.0], [0.09, 4.34, 22.3], [5.59, 8.42, 22.19], [2.87, 10.77, 22.5], [-2.82, 6.49, 22.56], [2.98, 8.75, 22.7], [-2.74, 4.66, 22.4], [-3.96, 6.39, 24.09], [-1.2, 6.69, 23.59], [-1.6, 2.63, 24.25], [1.24, 11.0, 23.78], [2.88, 8.5, 25.08], [-2.5, 4.66, 25.59], [-0.23, 6.9, 25.37], [0.03, 10.86, 25.1], [0.06, 12.76, 25.85], [-0.01, 0.21, 25.09], [1.36, 10.62, 26.53], [-2.02, 6.85, 26.27], [4.07, 10.64, 43.25], [2.68, 7.51, 43.01], [-0.15, 5.52, 42.74], [0.31, 7.88, 42.33], [-0.14, 1.33, 41.6], [2.74, 9.65, 41.45], [0.44, 5.89, 40.3], [0.97, 8.29, 40.06], [-2.05, 6.16, 40.02], [4.22, 8.63, 39.77], [0.19, 1.59, 38.19], [0.3, 5.76, 37.74], [4.03, 10.64, 36.76], [-1.55, 6.53, 36.31], [0.16, 7.81, 34.82], [0.75, 1.99, 34.47], [3.45, 8.19, 34.33], [3.95, 10.56, 34.11], [1.65, 6.8, 33.15], [-1.12, 6.87, 32.92], [4.15, 8.65, 32.0], [-1.03, 2.73, 31.77], [1.67, 8.92, 31.64], [0.35, 5.87, 31.26], [1.97, 7.25, 29.79], [4.06, 8.65, 29.34], [0.33, 7.92, 28.1], [2.16, 9.47, 28.0], [2.18, 13.4, 43.25], [0.79, 10.27, 43.01], [-2.05, 8.28, 42.74], [-1.58, 10.64, 42.33], [-2.03, 4.1, 41.6], [0.85, 12.41, 41.45], [-1.45, 8.65, 40.3], [-0.93, 11.05, 40.06], [-3.94, 8.92, 40.02], [2.32, 11.39, 39.77], [-1.7, 4.35, 38.19], [-1.59, 8.52, 37.74], [2.13, 13.41, 36.76], [-3.45, 9.29, 36.31], [-1.73, 10.58, 34.82], [-1.14, 4.76, 34.47], [1.56, 10.95, 34.33], [2.05, 13.33, 34.11], [-0.26, 9.57, 33.15], [-3.01, 9.61, 32.92], [2.27, 11.42, 32.01], [-2.91, 5.5, 31.77], [-0.22, 11.65, 31.61], [-1.53, 8.61, 31.22], [0.15, 9.89, 29.73], [2.21, 11.41, 29.39], [-1.55, 10.64, 28.07], [0.43, 12.04, 27.87], [0.28, 16.16, 43.25], [-1.11, 13.03, 43.01], [1.74, 2.76, 42.74], [2.2, 5.12, 42.33], [-3.93, 6.86, 41.6], [4.64, 6.89, 41.45], [-3.35, 11.41, 40.3], [2.86, 5.53, 40.06], [-0.16, 3.39, 40.02], [0.43, 14.16, 39.77], [-3.59, 7.11, 38.19], [-3.49, 11.28, 37.74], [0.24, 16.17, 36.76], [0.34, 3.76, 36.31], [2.06, 5.05, 34.82], [-3.04, 7.52, 34.47], [-0.34, 13.72, 34.33], [0.16, 16.09, 34.11], [-2.14, 12.32, 33.14], [0.79, 4.1, 32.91], [0.39, 14.13, 32.0], [-4.83, 8.23, 31.76], [3.56, 6.11, 31.55], [-3.41, 11.35, 31.23], [-1.62, 12.5, 29.72], [0.34, 14.05, 29.3], [2.11, 5.13, 28.52], [4.05, 6.55, 28.19]], "relaxed_positions_A": [[1.81, 6.65, 7.19], [-1.33, 10.69, 7.15], [-2.9, 8.49, 8.15], [-2.56, 12.51, 7.88], [0.25, 14.78, 8.33], [-0.09, 10.62, 8.42], [-0.2, 4.53, 8.29], [0.29, 8.75, 8.39], [-1.11, 10.74, 9.91], [1.73, 2.71, 9.27], [1.28, 6.54, 9.97], [4.04, 6.8, 9.53], [-0.1, 12.59, 11.22], [0.16, 8.4, 11.17], [-2.87, 10.69, 11.02], [2.92, 6.5, 11.02], [-3.03, 8.72, 10.99], [3.03, 4.66, 11.09], [1.46, 6.78, 12.47], [4.22, 6.78, 12.47], [-1.38, 10.92, 12.55], [1.38, 2.64, 12.55], [-2.84, 8.36, 13.93], [2.84, 4.21, 13.93], [0.0, 14.78, 13.93], [0.0, 10.65, 13.93], [0.0, 4.54, 13.93], [0.0, 8.82, 13.93], [-1.38, 10.92, 15.31], [1.38, 2.64, 15.31], [1.46, 6.78, 15.39], [4.22, 6.78, 15.39], [0.0, 12.5, 16.77], [0.0, 8.36, 16.77], [-2.84, 10.63, 16.77], [2.84, 6.51, 16.77], [-2.84, 8.68, 16.77], [2.84, 4.67, 16.77], [1.46, 6.78, 18.15], [4.22, 6.78, 18.15], [-1.38, 10.92, 18.24], [1.38, 2.64, 18.24], [-2.84, 8.36, 19.62], [2.84, 4.21, 19.62], [0.0, 14.78, 19.62], [0.0, 10.65, 19.62], [0.0, 4.54, 19.62], [0.0, 8.82, 19.62], [-1.38, 10.92, 20.99], [1.38, 2.64, 20.99], [1.37, 6.84, 21.17], [4.15, 6.78, 20.98], [-0.1, 12.58, 22.23], [-0.24, 8.5, 22.22], [-2.92, 10.67, 22.55], [2.74, 6.54, 22.52], [-2.75, 8.72, 22.49], [2.67, 4.74, 22.4], [1.67, 7.04, 24.06], [4.47, 6.53, 23.53], [-1.42, 11.27, 23.89], [1.35, 2.44, 24.06], [-2.77, 8.56, 26.5], [2.02, 3.98, 26.02], [-0.04, 14.61, 25.08], [-0.07, 1.72, 25.02], [0.17, 5.04, 25.46], [-0.7, 9.05, 25.29], [0.07, 2.56, 26.53], [3.94, 6.56, 26.28], [-3.87, 6.65, 7.19], [-1.33, 2.4, 7.15], [2.78, 8.49, 8.15], [-2.56, 4.22, 7.88], [0.25, 6.49, 8.33], [-0.09, 2.33, 8.42], [-0.2, 12.82, 8.29], [0.29, 0.46, 8.39], [-1.11, 2.46, 9.91], [1.73, 11.0, 9.27], [-4.41, 6.54, 9.97], [-1.64, 6.8, 9.53], [-0.1, 4.3, 11.22], [-5.52, 8.4, 11.17], [2.81, 10.69, 11.02], [-2.76, 6.5, 11.02], [2.65, 8.72, 10.99], [-2.65, 4.66, 11.09], [-4.22, 6.78, 12.47], [-1.46, 6.78, 12.47], [-1.38, 2.64, 12.55], [1.38, 10.92, 12.55], [2.84, 8.36, 13.93], [-2.84, 4.21, 13.93], [0.0, 6.49, 13.93], [0.0, 2.36, 13.93], [0.0, 12.82, 13.93], [0.0, 0.53, 13.93], [-1.38, 2.64, 15.31], [1.38, 10.92, 15.31], [-4.22, 6.78, 15.39], [-1.46, 6.78, 15.39], [0.0, 4.21, 16.77], [0.0, 0.07, 16.77], [2.84, 10.63, 16.77], [-2.84, 6.51, 16.77], [2.84, 8.68, 16.77], [-2.84, 4.67, 16.77], [-4.22, 6.78, 18.15], [-1.46, 6.78, 18.15], [-1.38, 2.64, 18.24], [1.38, 10.92, 18.24], [2.84, 8.36, 19.62], [-2.84, 4.21, 19.62], [0.0, 6.49, 19.62], [0.0, 2.36, 19.62], [0.0, 12.82, 19.62], [0.0, 0.53, 19.62], [-1.38, 2.64, 20.99], [1.38, 10.92, 20.99], [-4.29, 6.78, 21.14], [-1.53, 6.87, 20.93], [-0.15, 4.35, 22.44], [5.49, 8.36, 22.21], [2.84, 10.7, 22.51], [-2.87, 6.47, 22.52], [3.03, 8.75, 22.37], [-2.68, 4.66, 22.24], [-4.06, 6.28, 23.9], [-1.16, 6.66, 23.48], [-1.38, 2.75, 24.02], [1.3, 10.85, 23.91], [2.86, 8.44, 25.54], [-1.8, 4.21, 26.18], [-0.22, 7.0, 25.19], [-0.04, 10.84, 25.1], [-0.04, 12.71, 25.95], [0.46, -0.03, 25.46], [0.99, 10.61, 26.73], [-1.92, 6.55, 26.2], [3.63, 10.74, 43.43], [2.24, 7.61, 43.2], [-0.6, 5.62, 42.93], [-0.13, 7.98, 42.51], [-0.58, 1.44, 41.79], [2.3, 9.75, 41.64], [-0.0, 5.99, 40.49], [0.53, 8.39, 40.25], [-2.49, 6.26, 40.21], [3.77, 8.73, 39.95], [-0.25, 1.69, 38.37], [-0.14, 5.86, 37.93], [3.58, 10.74, 36.95], [-1.99, 6.63, 36.5], [-0.28, 7.92, 35.01], [0.31, 2.09, 34.66], [3.01, 8.29, 34.51], [3.51, 10.67, 34.3], [1.2, 6.9, 33.34], [-1.58, 6.96, 33.12], [3.71, 8.72, 32.16], [-1.48, 2.8, 31.93], [1.22, 9.0, 31.82], [-0.11, 5.93, 31.46], [1.54, 7.23, 29.99], [3.59, 8.65, 29.48], [-0.29, 8.01, 28.53], [1.65, 9.42, 28.18], [1.73, 13.5, 43.43], [0.34, 10.37, 43.2], [-2.49, 8.38, 42.93], [-2.03, 10.74, 42.51], [-2.48, 4.2, 41.79], [0.41, 12.51, 41.64], [-1.9, 8.75, 40.49], [-1.37, 11.16, 40.25], [-4.39, 9.02, 40.21], [1.88, 11.5, 39.95], [-2.14, 4.45, 38.37], [-2.04, 8.62, 37.93], [1.69, 13.51, 36.95], [-3.89, 9.39, 36.5], [-2.18, 10.68, 35.01], [-1.59, 4.86, 34.66], [1.11, 11.05, 34.51], [1.61, 13.43, 34.3], [-0.69, 9.67, 33.35], [-3.46, 9.72, 33.11], [1.82, 11.49, 32.18], [-3.38, 5.58, 31.94], [-0.66, 11.78, 31.79], [-1.99, 8.71, 31.44], [-0.26, 10.0, 29.99], [1.79, 11.46, 29.52], [-2.01, 10.76, 28.4], [-0.0, 12.09, 28.0], [-0.16, 16.26, 43.43], [-1.55, 13.14, 43.2], [1.3, 2.86, 42.93], [1.76, 5.22, 42.51], [-4.37, 6.96, 41.79], [4.2, 6.99, 41.64], [-3.79, 11.52, 40.49], [2.42, 5.63, 40.25], [-0.6, 3.5, 40.21], [-0.02, 14.26, 39.95], [-4.04, 7.21, 38.37], [-3.93, 11.39, 37.93], [-0.2, 16.27, 36.95], [-0.1, 3.87, 36.5], [1.61, 5.15, 35.01], [-3.48, 7.62, 34.66], [-0.78, 13.82, 34.51], [-0.28, 16.19, 34.3], [-2.58, 12.42, 33.35], [0.33, 4.18, 33.11], [-0.07, 14.25, 32.17], [-5.28, 8.33, 31.93], [3.13, 6.21, 31.76], [-3.85, 11.46, 31.43], [-2.09, 12.7, 29.88], [-0.09, 14.17, 29.36], [1.62, 5.18, 28.59], [3.58, 6.59, 28.2]], "largest_force_eV_per_A": 0.037}, "notes_on_the_results": {"warnings": ["Pb₂ZrTiO₆'s bare levels, and so the dipole, are those of its partly filled plane, and may be far from a real surface's. So may the line-up, where the crystals hardly bond.", "The joined cell has rearranged, moving an atom of Pb in Pb₂ZrTiO₆ by 1.4 Å, and another search could end elsewhere.", "Alone, the slab of Pb₂ZrTiO₆ has rearranged, moving an atom of O by 2.7 Å. Its bare levels are that slab's, and the work is measured against it.", "The method joins the film to the table's slab again only where under 0.5 J/m² of work is left, so this joined cell is the search's own, and may not be the lowest. A lower one would have a higher work, and could have another line-up and dipole.", "The comparison with measurements had each search's own bare slabs and joined cell, so it doesn't test a work that is found this way.", "The comparison with measurements had no search of the whole zone, and took every spin–orbit shift from r²SCAN, so it doesn't test how the edges of Pb₂ZrTiO₆ are found here."]}, "run_times": ["structure search with the learned potential PET-MAD and D3 (224 atoms): 738 s on 16 vCPUs (AMD EPYC).", "r²SCAN+rVV10 potentials and edges of a bulk crystal in our DFT code (10 atoms): 7 s on 16 vCPUs (AMD EPYC).", "HSE06 band edges of a bulk crystal in our DFT code (10 atoms): 39 s on 16 vCPUs (Intel Xeon).", "r²SCAN+rVV10 relaxation of a slab in our DFT code, 6 runs (84 to 224 atoms): 56 to 3,907 s each on 16 vCPUs (AMD EPYC, Intel Xeon).", "r²SCAN+rVV10 single point of a slab in our DFT code, 2 runs (224 atoms): 336 to 432 s each on 60 vCPUs (AMD EPYC, Intel Xeon).", "r²SCAN+rVV10 single point of a slab in our DFT code, 3 runs (84 to 140 atoms): 104 to 485 s each on 16 vCPUs (Intel Xeon).", "r²SCAN+rVV10 single point of the table's slab in our DFT code (140 atoms): 273 s on 16 vCPUs (AMD EPYC).", "HSE06 band edges of Pb₂ZrTiO₆, at listed points and over the zone, in our DFT code (10 atoms): 21 s on 16 vCPUs (AMD EPYC).", "HSE06 band edges of Pb₂ZrTiO₆ over the zone, without and with spin–orbit coupling, each started from r²SCAN, in our DFT code (10 atoms): 351 s on 16 vCPUs (Intel Xeon)."]}